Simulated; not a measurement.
{"series": "Adsorption of the radicals CH3, NH2, OH and F on fluorinated hexagonal La₂O₃(0001), with 15.0 F per nm²", "what_changes": "the element", "about": "These values are gathered from the members' own records, and the series may have further members that aren't given here. A pair of members is compared in the methods that have both. The methods disagree on it if two put it in opposite orders, each by more than any stated margin, and it's otherwise too close to tell if one is within that margin. Signs are counted likewise. A percentage is null where the mean size is within the margin. Agreement between methods doesn't show that they're right.", "quantities": [{"quantity": "adsorption energy, in eV", "methods_and_checks": ["Plane-wave PAW DFT, with one adsorbate in a periodic slab's cell. A learned potential proposed the poses, r²SCAN+rVV10 relaxed the best, and the other functionals took its lowest structure, which they relaxed again on metals and left as it was elsewhere, so another form may be lower in them. Each value is for the lowest structure found in which the adsorbate stays whole, counted from the clean slab and the free adsorbate, and is negative for binding. A member that reacted in every start, or in effect in its lowest structure, is missing. Reactions weren't searched for and no barrier was calculated, so a member with no remark on a lower product may be only metastable too. Members can also differ in their cell, as each one's coverage shows, and unlike surfaces in their slab's thickness and in how fully they're ended."], "members": [{"member": "NH2", "note": "0.8 per nm²; N bonded to the surface's La at 2.68 Å; counted from a metastable form of the clean slab; its class is unchecked against measurements", "r²SCAN+rVV10": -0.75, "rev-vdW-DF2": -0.68, "RPBE-D3": -0.59, "HSE06-D3": -0.72, "ωB97M-V": -0.75}, {"member": "OH", "note": "0.8 per nm²; O bonded to the surface's La at 2.49 Å, with 1 La–F bond of the slab opened; counted from a metastable form of the clean slab; its class is unchecked against measurements", "r²SCAN+rVV10": -1.64, "rev-vdW-DF2": -1.7, "RPBE-D3": -1.47, "HSE06-D3": -1.33, "ωB97M-V": -1.51}, {"member": "F", "note": "0.8 per nm²; F bonded to the surface's La at 2.41 Å, with 1 La–F bond of the slab opened; counted from a metastable form of the clean slab; its class is unchecked against measurements", "r²SCAN+rVV10": -3.1, "rev-vdW-DF2": -3.21, "RPBE-D3": -2.95, "HSE06-D3": -2.63, "ωB97M-V": -2.84}], "agreement": {"margin": 0.05, "all methods": {"on_each_member's_sign": {"agree": 3, "disagree": 0}, "on_each_pair's_order": {"agree": 3, "disagree": 0}}, "rev-vdW-DF2 against r²SCAN+rVV10": {"on_each_member's_sign": {"agree": 3, "disagree": 0}, "on_each_pair's_order": {"agree": 3, "disagree": 0}, "mean_difference": -0.0333, "mean_absolute_difference_as_percent_of_the_mean_size": 4.4, "mean_absolute_difference_in_changes_between_members_as_percent_of_their_mean_size": 7.7}, "RPBE-D3 against r²SCAN+rVV10": {"on_each_member's_sign": {"agree": 3, "disagree": 0}, "on_each_pair's_order": {"agree": 3, "disagree": 0}, "mean_difference": 0.16, "mean_absolute_difference_as_percent_of_the_mean_size": 8.7, "mean_absolute_difference_in_changes_between_members_as_percent_of_their_mean_size": 0.9}, "HSE06-D3 against r²SCAN+rVV10": {"on_each_member's_sign": {"agree": 3, "disagree": 0}, "on_each_pair's_order": {"agree": 3, "disagree": 0}, "mean_difference": 0.27, "mean_absolute_difference_as_percent_of_the_mean_size": 14.8, "mean_absolute_difference_in_changes_between_members_as_percent_of_their_mean_size": 18.7}, "ωB97M-V against r²SCAN+rVV10": {"on_each_member's_sign": {"agree": 3, "disagree": 0}, "on_each_pair's_order": {"agree": 3, "disagree": 0}, "mean_difference": 0.13, "mean_absolute_difference_as_percent_of_the_mean_size": 7.1, "mean_absolute_difference_in_changes_between_members_as_percent_of_their_mean_size": 11.1}}}]}